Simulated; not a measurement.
{"subject": "Diffusion of Al along the Σ9 (221)[1-10] symmetric tilt boundary of Cu (fcc)", "series": ["Solutes and the host's own atoms diffusing along the Σ9 (221)[1-10] symmetric tilt boundary of Cu (fcc), in which the moving element changes", "Diffusion of Al along grain boundaries of Cu (fcc), in which the boundary changes", "Diffusion of Al along the Σ9 (221)[1-10] symmetric tilt boundary of metals, in which the host changes"], "method": "Plane-wave PAW r²SCAN, at a cutoff of 450 eV, with no spin–orbit coupling, zero-point energy, tunnelling or entropy. The periodic cell has 160 sites and one defect, 9.1 Å from its images. Its size is fixed, as are the atoms at its second boundary, 12.2 Å away. The perfect crystal's cell has 108 sites, and meshes that are about as dense. A learned potential proposed the defect's forms and the hops between them, some of several atoms at once, within about 4.5 Å of the boundary. An optimiser of ours then relaxed on r²SCAN's forces the forms that might be lowest, and the forms and saddles of the lowest routes, aiming at 0.03 eV/Å, on 5 k-points and with a Gaussian smearing of 0.25 eV. Those runs had no spin. Hops in which atoms pass from site to site in a ring round the cell were left out. Each relaxed hop was traced from end to end, in steps that move no atom by more than about 1 Å, so a short one may have no points but its ends and its top. No frequencies were calculated. Each energy is a single point on 31 k-points, with a search for lower electronic states, extrapolated from a smearing of 0.15 eV. There the program solves a few k-points and interpolates to the rest, and the search's trials take a coarser mesh. The other methods are such single points on r²SCAN's deciding structures, on 31 k-points, scaled to their own volume of Cu: PBEsol (360 eV, lengths × 0.9964) and RPBE (360 eV, lengths × 1.0269). Lengths, charges and moments are r²SCAN's. A route is a chain of hops that carries Al on without end, at least partly along the named direction, and its migration barrier is its highest point over that defect's lowest form. A guest and its vacancy or extra atom travel together, within about half the cell's width, so routes on which they part are left out. Each activation energy counts from the lowest state in its own cell, so where the boundary binds the mover it can have a higher one than the crystal and still carry more. An activation energy adds the cost of forming that defect from the lowest state of Al in the same cell, with the host's atoms taken from or given to the perfect crystal.", "known_errors": "In random cases without a gap, a second search, twice as hard and on another potential, changed the easiest direction's value by 0.03 eV on average (2% of the mean value), and by over 0.1 eV in 4 of 32, and the other direction's by 0.02 eV on average (1% of the mean value), and by over 0.1 eV in 3 of 32. In tests, mostly of metals' grain boundaries, a new search in a cell of about twice the area changed the easiest direction's value by 0.15 eV on average (8% of the mean value), and by over 0.1 eV in 7 of 12, and the other direction's by 0.13 eV on average (6% of the mean value), and by over 0.1 eV in 3 of 11. One ordered boundary or interface at 0 K isn't a real one, which is more disordered and has many routes.", "lab_check": "This sort missed its lab check, of activation energies in metals. Differences between guests in one metal were off by 0.41 eV, or 148% of their measured size. Differences between metals' self-diffusion were off by 0.50 eV, or 54% of their measured size. Most guests' measurements are of the triple product, which includes segregation, and were compared with the route's top over the guest in the perfect crystal. The median of three of our higher-energy boundaries stood for a polycrystal. Each was taken in its easiest direction, though a real polycrystal needs the harder ones too.", "clean_boundary": {"method": "r²SCAN", "crystal": "fcc", "sigma": 9, "disorientation_deg": 38.94, "energy_J_m2": 0.876, "excess_volume_A": 0.25, "work_of_separation_J_m2": 2.66, "roomiest_hole_radius_A": 1.96, "roomiest_hole_radius_in_the_bulk_A": 1.79, "repeat_in_coincidence_cells": 1, "found_by": "A search of 1,177 trials on interatomic potentials, ranked by the learned PET-MAD, varied the grains' slide, the boundary's number of atoms and its repeat, at the crystal's composition. r²SCAN relaxed the lowest candidates, and this is the lowest of those that ended soundly, or the simplest that ties with it."}, "doubts": ["Some of these results are doubtful; see the notes after them."], "in_the_perfect_crystal": [{"defect": "Al on a site", "searched": {"PET-MAD": {"starts": 5, "forms": 1}, "r²SCAN": {"forms": 1}}, "forms": [{"form": "A", "Al": {"neighbours_A": {"Cu": [2.54, 2.54, 2.54, 2.54, 2.54, 2.54, 2.54, 2.55, 2.55, 2.55, 2.55, 2.55]}, "next_atom_beyond_those_A": 3.58, "Voronoi_volume_A3": 11.7, "from_the_nearest_Cu_site_A": 0.0, "Bader_charge_e": 1.75}, "over_the_lowest_form_eV": {"r²SCAN": 0.0}}], "lowest_form_over_the_lowest_state_of_Al_here_eV": {"r²SCAN": 0.0, "PBEsol": 0.0, "RPBE": 0.0}}, {"defect": "Al in place of Cu, with one Cu vacancy", "searched": {"PET-MAD": {"starts": 20, "forms": 8, "paths": 22}, "r²SCAN": {"forms": 8, "paths": 2, "further_tops_looked_at": 5}}, "forms": [{"form": "A", "Al": {"neighbours_A": {"Cu": [2.51, 2.51, 2.51, 2.51, 2.53, 2.53, 2.57, 2.57, 2.57, 2.57, 2.6]}, "next_atom_beyond_those_A": 3.49, "Voronoi_volume_A3": 12.6, "from_the_nearest_Cu_site_A": 0.07, "Bader_charge_e": 1.7}, "emptiest_Cu_site_before_it_was_emptied": {"neighbours_A": {"Cu": [2.53, 2.53, 2.53, 2.53, 2.53, 2.53, 2.53, 2.53, 2.53, 2.53, 2.53, 2.53]}, "next_atom_beyond_those_A": 3.58, "Voronoi_volume_A3": 11.4}, "nearest_atom_to_that_site_now_A": 2.46, "Al_to_that_A": 2.46, "over_the_lowest_form_eV": {"r²SCAN": 0.0}}, {"form": "B", "Al": {"neighbours_A": {"Cu": [2.54, 2.54, 2.54, 2.54, 2.54, 2.54, 2.54, 2.54, 2.55, 2.55, 2.55, 2.55]}, "next_atom_beyond_those_A": 3.58, "Voronoi_volume_A3": 11.6, "from_the_nearest_Cu_site_A": 0.02, "Bader_charge_e": 1.76}, "emptiest_Cu_site_before_it_was_emptied": {"neighbours_A": {"Cu": [2.53, 2.53, 2.53, 2.53, 2.53, 2.53, 2.53, 2.53, 2.53, 2.53, 2.53, 2.53]}, "next_atom_beyond_those_A": 3.58, "Voronoi_volume_A3": 11.4}, "nearest_atom_to_that_site_now_A": 2.49, "Al_to_that_A": 3.56, "over_the_lowest_form_eV": {"r²SCAN": 0.02}}], "lowest_form_over_the_lowest_state_of_Al_here_eV": {"r²SCAN": 1.13, "PBEsol": 1.2, "RPBE": 0.98}, "main_hops": [{"hop": 1, "between_forms": ["A", "A"], "atoms_that_move_A": [["Al", 2.38]], "Al_at_the_top": {"neighbours_A": {"Cu": [2.35, 2.35, 2.35, 2.35, 2.73, 2.73, 2.73, 2.73]}, "next_atom_beyond_those_A": 3.31, "Voronoi_volume_A3": 14.5, "Bader_charge_e": 1.72}, "top_over_its_two_ends_eV": {"r²SCAN": [0.68, 0.68]}, "top_over_the_lowest_form_eV": {"r²SCAN": 0.68}}, {"hop": 2, "between_forms": ["A", "B"], "atoms_that_move_A": [["Cu", 2.46]], "Cu_at_the_top": {"neighbours_A": {"Cu": [2.33, 2.34, 2.35, 2.35, 2.7, 2.72, 2.74], "Al": [2.7]}, "next_atom_beyond_those_A": 3.3, "Voronoi_volume_A3": 14.4, "Bader_charge_e": 0.02}, "top_over_its_two_ends_eV": {"r²SCAN": [0.76, 0.74]}, "top_over_the_lowest_form_eV": {"r²SCAN": 0.76}}], "lowest_route_in_any_direction": {"hops_in_a_repeat": 7, "repeat_A": 2.53, "highest_hop": 2, "migration_barrier_eV": {"r²SCAN": 0.76, "PBEsol": 0.78, "RPBE": 0.65}}}, {"defect": "Al as an interstitial, or on a site beside an interstitial Cu atom", "not_calculated": "The learned potential put this defect's forms, and any routes that it found, over 1 eV above another's."}], "at_the_boundary": [{"defect": "Al on a site", "searched": {"PET-MAD": {"starts": 23, "forms": 7}, "r²SCAN": {"forms": 5}}, "forms": [{"form": "A", "Al": {"height_A": 1.52, "neighbours_A": {"Cu": [2.49, 2.51, 2.51, 2.51, 2.54, 2.54, 2.6, 2.6, 2.61, 2.61, 2.61]}, "next_atom_beyond_those_A": 3.02, "Voronoi_volume_A3": 12.4, "from_the_nearest_Cu_site_A": 0.06, "Bader_charge_e": 1.7}, "over_the_lowest_form_eV": {"r²SCAN": 0.0}}, {"form": "B", "Al": {"height_A": 0.94, "neighbours_A": {"Cu": [2.38, 2.47, 2.47, 2.55, 2.56, 2.59, 2.6, 2.6, 2.6, 2.6, 2.95]}, "next_atom_beyond_those_A": 3.42, "Voronoi_volume_A3": 12.8, "from_the_nearest_Cu_site_A": 0.11, "Bader_charge_e": 1.71}, "over_the_lowest_form_eV": {"r²SCAN": 0.06}}, {"form": "C", "Al": {"height_A": 2.18, "neighbours_A": {"Cu": [2.49, 2.49, 2.51, 2.51, 2.53, 2.54, 2.54, 2.55, 2.57, 2.58, 2.6]}, "next_atom_beyond_those_A": 3.49, "Voronoi_volume_A3": 12.3, "from_the_nearest_Cu_site_A": 0.04, "Bader_charge_e": 1.73}, "over_the_lowest_form_eV": {"r²SCAN": 0.07}}], "lowest_form_over_the_lowest_state_of_Al_here_eV": {"r²SCAN": 0.0, "PBEsol": 0.0, "RPBE": 0.0}}, {"defect": "Al in place of Cu, with one Cu vacancy", "searched": {"PET-MAD": {"starts": 178, "forms": 143, "paths": 106}, "r²SCAN": {"forms": 7, "paths": 8, "further_tops_looked_at": 5}}, "forms": [{"form": "A", "Al": {"height_A": 0.15, "neighbours_A": {"Cu": [2.57, 2.57, 2.64, 2.65, 2.67, 2.67, 2.7, 2.7, 2.73, 2.89, 2.91, 3.16]}, "next_atom_beyond_those_A": 3.38, "Voronoi_volume_A3": 15.0, "from_the_nearest_Cu_site_A": 0.99, "Bader_charge_e": 1.39}, "emptiest_Cu_site_before_it_was_emptied": {"height_A": 0.54, "neighbours_A": {"Cu": [2.36, 2.45, 2.46, 2.46, 2.47, 2.47, 2.49, 2.49, 2.53, 2.53]}, "next_atom_beyond_those_A": 3.46, "Voronoi_volume_A3": 11.7}, "nearest_atom_to_that_site_now_A": 1.49, "Al_to_that_A": 1.49, "over_the_lowest_form_eV": {"r²SCAN": 0.0}}, {"form": "B", "Al": {"height_A": 0.54, "neighbours_A": {"Cu": [2.36, 2.43, 2.44, 2.44, 2.46, 2.5, 2.51, 2.52, 2.6, 2.89]}, "next_atom_beyond_those_A": 3.4, "Voronoi_volume_A3": 12.2, "from_the_nearest_Cu_site_A": 0.06, "Bader_charge_e": 1.7}, "emptiest_Cu_site_before_it_was_emptied": {"height_A": 0.54, "neighbours_A": {"Cu": [2.36, 2.45, 2.46, 2.46, 2.47, 2.47, 2.49, 2.49, 2.53, 2.53]}, "next_atom_beyond_those_A": 3.46, "Voronoi_volume_A3": 11.7}, "nearest_atom_to_that_site_now_A": 1.52, "Al_to_that_A": 2.5, "host_atoms_well_off_their_sites": 1, "over_the_lowest_form_eV": {"r²SCAN": 0.25}}, {"form": "C", "Al": {"height_A": 0.51, "neighbours_A": {"Cu": [2.42, 2.47, 2.47, 2.48, 2.48, 2.48, 2.49, 2.51, 2.58, 2.58]}, "next_atom_beyond_those_A": 3.42, "Voronoi_volume_A3": 12.1, "from_the_nearest_Cu_site_A": 0.07, "Bader_charge_e": 1.7}, "emptiest_Cu_site_before_it_was_emptied": {"height_A": 0.54, "neighbours_A": {"Cu": [2.36, 2.45, 2.46, 2.46, 2.47, 2.47, 2.49, 2.49, 2.53, 2.53]}, "next_atom_beyond_those_A": 3.46, "Voronoi_volume_A3": 11.7}, "nearest_atom_to_that_site_now_A": 1.51, "Al_to_that_A": 4.19, "host_atoms_well_off_their_sites": 1, "over_the_lowest_form_eV": {"r²SCAN": 0.26}}], "lowest_form_over_the_lowest_state_of_Al_here_eV": {"r²SCAN": 0.51, "PBEsol": 0.46, "RPBE": 0.46}, "main_hops": [{"hop": 1, "between_forms": ["one that isn't listed", "one that isn't listed"], "atoms_that_move_A": [["Cu", 2.2], ["Cu", 1.55], ["Cu", 0.87]], "Cu_at_the_top": {"height_A": 0.32, "neighbours_A": {"Cu": [2.35, 2.41, 2.44, 2.5, 2.54, 2.62, 2.66, 2.79, 2.97]}, "next_atom_beyond_those_A": 3.06, "Voronoi_volume_A3": 13.9, "Bader_charge_e": 0.05}, "top_over_the_lowest_form_eV": {"r²SCAN": 0.41}}, {"hop": 2, "between_forms": ["A", "C"], "atoms_that_move_A": [["Cu", 2.23], ["Al", 1.53], ["Cu", 0.9]], "Al_at_the_top": {"height_A": 0.41, "neighbours_A": {"Cu": [2.39, 2.47, 2.5, 2.51, 2.52, 2.55, 2.57, 2.57, 2.59, 2.6, 2.9]}, "next_atom_beyond_those_A": 3.51, "Voronoi_volume_A3": 12.3, "Bader_charge_e": 1.63}, "top_over_its_two_ends_eV": {"r²SCAN": [0.42, 0.16]}, "top_over_the_lowest_form_eV": {"r²SCAN": 0.42}}, {"hop": 3, "between_forms": ["one that isn't listed", "one that isn't listed"], "atoms_that_move_A": [["Cu", 2.25], ["Cu", 1.5], ["Cu", 0.88]], "Cu_at_the_top": {"height_A": 0.3, "neighbours_A": {"Cu": [2.32, 2.41, 2.42, 2.49, 2.5, 2.6, 2.66, 2.8, 2.85]}, "next_atom_beyond_those_A": 3.01, "Voronoi_volume_A3": 13.5, "Bader_charge_e": 0.03}, "top_over_the_lowest_form_eV": {"r²SCAN": 0.46}}, {"hop": 4, "between_forms": ["B", "one that isn't listed"], "atoms_that_move_A": [["Cu", 2.33], ["Cu", 0.93]], "Cu_at_the_top": {"height_A": 0.28, "neighbours_A": {"Cu": [2.32, 2.42, 2.48, 2.51, 2.57, 2.69, 2.74, 2.78], "Al": [2.46]}, "next_atom_beyond_those_A": 3.05, "Voronoi_volume_A3": 13.5, "Bader_charge_e": -0.18}, "top_over_the_lowest_form_eV": {"r²SCAN": 0.52}}, {"hop": 5, "between_forms": ["B", "C"], "atoms_that_move_A": [["Cu", 2.2], ["Cu", 1.58], ["Cu", 0.89]], "Cu_at_the_top": {"height_A": 0.36, "neighbours_A": {"Cu": [2.34, 2.42, 2.43, 2.49, 2.52, 2.57, 2.72, 2.87, 2.9, 2.92]}, "next_atom_beyond_those_A": 3.16, "Voronoi_volume_A3": 13.7, "Bader_charge_e": 0.04}, "top_over_its_two_ends_eV": {"r²SCAN": [0.27, 0.27]}, "top_over_the_lowest_form_eV": {"r²SCAN": 0.52}}], "lowest_route_along_[1-10]": {"hops_in_a_repeat": 18, "repeat_A": {"[1-10]": 2.53, "[11-4]": 7.59}, "highest_hop": 5, "migration_barrier_eV": {"r²SCAN": 0.52, "PBEsol": 0.58, "RPBE": 0.39}}, "lowest_route_along_[11-4]": {"hops_in_a_repeat": 18, "repeat_A": {"[1-10]": 2.53, "[11-4]": 7.59}, "highest_hop": 5, "migration_barrier_eV": {"r²SCAN": 0.52, "PBEsol": 0.58, "RPBE": 0.39}}}, {"defect": "Al as an interstitial, or on a site beside an interstitial Cu atom", "searched": {"PET-MAD": {"starts": 155, "forms": 50, "paths": 1632}, "r²SCAN": {"forms": 22, "paths": 18, "further_tops_looked_at": 28}}, "forms": [{"form": "A", "Al": {"height_A": 1.52, "neighbours_A": {"Cu": [2.49, 2.51, 2.51, 2.52, 2.52, 2.54, 2.55, 2.61, 2.62, 2.63, 2.67, 2.93]}, "next_atom_beyond_those_A": 3.53, "Voronoi_volume_A3": 12.5, "from_the_nearest_Cu_site_A": 0.1, "Bader_charge_e": 1.69}, "Cu_atom_farthest_off_a_site": {"height_A": 0.47, "neighbours_A": {"Cu": [2.23, 2.24, 2.3, 2.3, 2.32, 2.33, 2.41, 2.44]}, "next_atom_beyond_those_A": 2.87, "Voronoi_volume_A3": 10.6, "from_the_nearest_Cu_site_A": 1.82}, "Al_to_that_A": 4.22, "host_atoms_well_off_their_sites": 1, "over_the_lowest_form_eV": {"r²SCAN": 0.0}}, {"form": "B", "Al": {"height_A": 1.51, "neighbours_A": {"Cu": [2.5, 2.5, 2.51, 2.52, 2.53, 2.54, 2.54, 2.62, 2.63, 2.63, 2.68, 2.93]}, "next_atom_beyond_those_A": 3.53, "Voronoi_volume_A3": 12.5, "from_the_nearest_Cu_site_A": 0.1, "Bader_charge_e": 1.68}, "Cu_atom_farthest_off_a_site": {"height_A": 0.48, "neighbours_A": {"Cu": [2.23, 2.24, 2.3, 2.3, 2.33, 2.33, 2.4, 2.43]}, "next_atom_beyond_those_A": 2.88, "Voronoi_volume_A3": 10.5, "from_the_nearest_Cu_site_A": 1.86}, "Al_to_that_A": 4.22, "host_atoms_well_off_their_sites": 1, "over_the_lowest_form_eV": {"r²SCAN": 0.0}}, {"form": "C", "Al": {"height_A": 0.82, "neighbours_A": {"Cu": [2.42, 2.45, 2.48, 2.52, 2.54, 2.59, 2.6, 2.65, 2.72, 2.8, 2.82]}, "next_atom_beyond_those_A": 3.27, "Voronoi_volume_A3": 13.1, "from_the_nearest_Cu_site_A": 0.25, "Bader_charge_e": 1.69}, "Cu_atom_farthest_off_a_site": {"height_A": 0.46, "neighbours_A": {"Cu": [2.24, 2.24, 2.3, 2.3, 2.33, 2.35, 2.42, 2.45]}, "next_atom_beyond_those_A": 2.81, "Voronoi_volume_A3": 10.5, "from_the_nearest_Cu_site_A": 1.78}, "Al_to_that_A": 4.26, "host_atoms_well_off_their_sites": 1, "over_the_lowest_form_eV": {"r²SCAN": 0.03}}, {"form": "D", "Al": {"height_A": 1.55, "neighbours_A": {"Cu": [2.51, 2.51, 2.52, 2.53, 2.54, 2.54, 2.59, 2.61, 2.61, 2.64, 2.69]}, "next_atom_beyond_those_A": 3.04, "Voronoi_volume_A3": 12.6, "from_the_nearest_Cu_site_A": 0.07, "Bader_charge_e": 1.68}, "Cu_atom_farthest_off_a_site": {"height_A": 0.47, "neighbours_A": {"Cu": [2.23, 2.24, 2.3, 2.3, 2.33, 2.33, 2.41, 2.44]}, "next_atom_beyond_those_A": 2.89, "Voronoi_volume_A3": 10.6, "from_the_nearest_Cu_site_A": 1.83}, "Al_to_that_A": 3.19, "host_atoms_well_off_their_sites": 1, "over_the_lowest_form_eV": {"r²SCAN": 0.04}}, {"form": "E", "Al": {"height_A": 1.15, "neighbours_A": {"Cu": [2.37, 2.45, 2.47, 2.48, 2.5, 2.5, 2.53, 2.54, 2.63, 2.64, 2.8]}, "next_atom_beyond_those_A": 3.26, "Voronoi_volume_A3": 12.2, "from_the_nearest_Cu_site_A": 0.13, "Bader_charge_e": 1.79}, "Cu_atom_farthest_off_a_site": {"height_A": 0.48, "neighbours_A": {"Cu": [2.23, 2.24, 2.29, 2.32, 2.33, 2.43, 2.48, 2.81, 2.83], "Al": [2.37]}, "next_atom_beyond_those_A": 3.24, "Voronoi_volume_A3": 10.6, "from_the_nearest_Cu_site_A": 1.79}, "Al_to_that_A": 2.37, "host_atoms_well_off_their_sites": 1, "over_the_lowest_form_eV": {"r²SCAN": 0.12}}, {"form": "F", "Al": {"height_A": 0.82, "neighbours_A": {"Cu": [2.42, 2.45, 2.49, 2.51, 2.52, 2.62, 2.71, 2.73, 2.76, 2.78, 2.9, 2.96]}, "next_atom_beyond_those_A": 3.17, "Voronoi_volume_A3": 13.0, "from_the_nearest_Cu_site_A": 0.68, "Bader_charge_e": 1.61}, "Cu_atom_farthest_off_a_site": {"height_A": 0.06, "neighbours_A": {"Cu": [2.29, 2.37, 2.4, 2.42, 2.43, 2.46, 2.58, 2.64, 2.64, 2.65]}, "next_atom_beyond_those_A": 3.08, "Voronoi_volume_A3": 11.8, "from_the_nearest_Cu_site_A": 1.34}, "Al_to_that_A": 5.13, "host_atoms_well_off_their_sites": 6, "over_the_lowest_form_eV": {"r²SCAN": 0.24}}, {"form": "G", "Al": {"height_A": 1.29, "neighbours_A": {"Cu": [2.38, 2.43, 2.43, 2.45, 2.5, 2.51, 2.58, 2.6, 2.61, 2.9, 2.9]}, "next_atom_beyond_those_A": 3.37, "Voronoi_volume_A3": 12.4, "from_the_nearest_Cu_site_A": 1.41, "Bader_charge_e": 1.73}, "host_atoms_well_off_their_sites": 3, "over_the_lowest_form_eV": {"r²SCAN": 0.33}}, {"form": "H", "Al": {"height_A": 0.45, "neighbours_A": {"Cu": [2.25, 2.26, 2.31, 2.32, 2.35, 2.37, 2.45, 2.5, 2.82, 2.82]}, "next_atom_beyond_those_A": 3.22, "Voronoi_volume_A3": 10.8, "from_the_nearest_Cu_site_A": 1.77, "Bader_charge_e": 1.88}, "over_the_lowest_form_eV": {"r²SCAN": 0.33}}, {"form": "I", "Al": {"height_A": 0.94, "neighbours_A": {"Cu": [2.33, 2.34, 2.35, 2.38, 2.39, 2.44, 2.6, 2.61, 2.71, 2.86, 2.91]}, "next_atom_beyond_those_A": 3.11, "Voronoi_volume_A3": 11.7, "from_the_nearest_Cu_site_A": 1.18, "Bader_charge_e": 1.84}, "Cu_atom_farthest_off_a_site": {"height_A": 0.1, "neighbours_A": {"Cu": [2.29, 2.35, 2.39, 2.4, 2.41, 2.45, 2.61, 2.66, 2.67, 2.73]}, "next_atom_beyond_those_A": 3.05, "Voronoi_volume_A3": 11.8, "from_the_nearest_Cu_site_A": 1.31}, "Al_to_that_A": 3.76, "host_atoms_well_off_their_sites": 3, "over_the_lowest_form_eV": {"r²SCAN": 0.47}}], "lowest_form_over_the_lowest_state_of_Al_here_eV": {"r²SCAN": 0.95, "PBEsol": 0.98, "RPBE": 0.85}, "main_hops": [{"hop": 1, "between_forms": ["one that isn't listed", "E"], "atoms_that_move_A": [["Cu", 1.27], ["Cu", 1.2]], "Cu_at_the_top": {"height_A": 0.41, "neighbours_A": {"Cu": [2.28, 2.33, 2.34, 2.36, 2.47, 2.53, 2.76, 2.79, 2.83]}, "next_atom_beyond_those_A": 3.01, "Voronoi_volume_A3": 12.4, "Bader_charge_e": 0.03}, "top_over_the_lowest_form_eV": {"r²SCAN": 0.37}}, {"hop": 2, "between_forms": ["one that isn't listed", "F"], "atoms_that_move_A": [["Cu", 1.21], ["Cu", 0.81]], "Cu_at_the_top": {"height_A": 0.01, "neighbours_A": {"Cu": [2.27, 2.31, 2.33, 2.35, 2.42, 2.45, 2.59, 2.67]}, "next_atom_beyond_those_A": 3.14, "Voronoi_volume_A3": 12.1, "Bader_charge_e": 0.01}, "top_over_the_lowest_form_eV": {"r²SCAN": 0.39}}, {"hop": 3, "between_forms": ["G", "E"], "atoms_that_move_A": [["Al", 1.32], ["Cu", 1.24], ["Cu", 1.1], ["Cu", 0.84]], "Al_at_the_top": {"height_A": 1.31, "neighbours_A": {"Cu": [2.35, 2.39, 2.4, 2.41, 2.42, 2.49, 2.55, 2.64, 2.64, 2.83, 2.95]}, "next_atom_beyond_those_A": 3.37, "Voronoi_volume_A3": 12.0, "Bader_charge_e": 1.77}, "top_over_its_two_ends_eV": {"r²SCAN": [0.07, 0.28]}, "top_over_the_lowest_form_eV": {"r²SCAN": 0.39}}, {"hop": 4, "between_forms": ["F", "C"], "atoms_that_move_A": [["Cu", 1.62], ["Cu", 1.32], ["Cu", 1.14], ["Cu", 1.07]], "Cu_at_the_top": {"height_A": 0.68, "neighbours_A": {"Cu": [2.27, 2.27, 2.29, 2.3, 2.32, 2.44, 2.45, 2.47, 2.84, 2.94]}, "next_atom_beyond_those_A": 3.4, "Voronoi_volume_A3": 10.9, "Bader_charge_e": -0.08}, "top_over_its_two_ends_eV": {"r²SCAN": [0.16, 0.38]}, "top_over_the_lowest_form_eV": {"r²SCAN": 0.4}}, {"hop": 5, "between_forms": ["one that isn't listed", "one that isn't listed"], "atoms_that_move_A": [["Cu", 1.67], ["Cu", 1.37], ["Al", 1.13], ["Cu", 1.0]], "Al_at_the_top": {"height_A": 1.64, "neighbours_A": {"Cu": [2.3, 2.32, 2.39, 2.42, 2.53, 2.53, 2.55, 2.64, 2.67, 2.71]}, "next_atom_beyond_those_A": 2.91, "Voronoi_volume_A3": 11.9, "Bader_charge_e": 1.77}, "top_over_the_lowest_form_eV": {"r²SCAN": 0.52}}, {"hop": 6, "between_forms": ["E", "one that isn't listed"], "atoms_that_move_A": [["Al", 1.55], ["Cu", 1.4], ["Cu", 1.24], ["Cu", 1.23]], "Al_at_the_top": {"height_A": 1.47, "neighbours_A": {"Cu": [2.34, 2.39, 2.4, 2.43, 2.46, 2.46, 2.48, 2.63, 2.76]}, "next_atom_beyond_those_A": 3.02, "Voronoi_volume_A3": 12.2, "Bader_charge_e": 1.72}, "top_over_the_lowest_form_eV": {"r²SCAN": 0.55}}, {"hop": 7, "between_forms": ["H", "I"], "atoms_that_move_A": [["Cu", 1.25], ["Cu", 1.13], ["Cu", 1.05], ["Al", 1.02]], "Al_at_the_top": {"height_A": 0.7, "neighbours_A": {"Cu": [2.29, 2.3, 2.31, 2.33, 2.35, 2.43, 2.56, 2.57, 2.65]}, "next_atom_beyond_those_A": 3.05, "Voronoi_volume_A3": 11.3, "Bader_charge_e": 1.84}, "top_over_its_two_ends_eV": {"r²SCAN": [0.28, 0.14]}, "top_over_the_lowest_form_eV": {"r²SCAN": 0.61}}], "lowest_route_along_[1-10]": {"hops_in_a_repeat": 10, "repeat_A": {"[1-10]": 2.53, "[11-4]": 0.0}, "highest_hop": 4, "migration_barrier_eV": {"r²SCAN": 0.4, "PBEsol": 0.36, "RPBE": 0.35}}, "lowest_route_along_[11-4]": {"hops_in_a_repeat": 24, "repeat_A": {"[1-10]": 2.53, "[11-4]": 7.58}, "highest_hop": 7, "migration_barrier_eV": {"r²SCAN": 0.61, "PBEsol": 0.57, "RPBE": 0.48}}}], "result": {"in the perfect crystal": {"carried_in_r²SCAN_by": "Al in place of Cu, with one Cu vacancy", "activation_energy_eV": {"r²SCAN": 1.88, "PBEsol": 1.98, "RPBE": 1.63}}, "along [1-10]": {"carried_in_r²SCAN_by": "Al in place of Cu, with one Cu vacancy", "activation_energy_eV": {"r²SCAN": 1.03, "PBEsol": 1.04, "RPBE": 0.84}}, "along [11-4]": {"carried_in_r²SCAN_by": "Al in place of Cu, with one Cu vacancy", "activation_energy_eV": {"r²SCAN": 1.03, "PBEsol": 1.04, "RPBE": 0.84}}, "segregation_energy_eV_negative_if_bound": {"r²SCAN": -0.02, "PBEsol": -0.05, "RPBE": -0.01}, "easiest_top_over_the_lowest_state_in_the_perfect_crystal_eV": {"r²SCAN": 1.01, "PBEsol": 0.98, "RPBE": 0.84}, "easiest_direction_less_the_perfect_crystal_eV": {"r²SCAN": -0.85, "PBEsol": -0.94, "RPBE": -0.79}, "agreement": "The methods agree on the sign. In r²SCAN, PBEsol and RPBE the activation energy is lower along the boundary. They span 0.15 eV, or 16% of the largest.", "with_the_segregation_energy_counted": {"about": "That difference plus the segregation energy is the change in the activation energy of the flux of Al, while it's dilute and in equilibrium with the perfect crystal. A strongly bound one soon fills its sites, and then gains less.", "easiest_direction_less_the_perfect_crystal_eV": {"r²SCAN": -0.87, "PBEsol": -1.0, "RPBE": -0.8}, "agreement": "The methods agree on the sign. In r²SCAN, PBEsol and RPBE that flux has a lower activation energy along the boundary. They span 0.20 eV, or 20% of the largest."}, "log10_rates": {"about": "The common logarithm of (kT/h) exp(−E/kT), per second, with that activation energy as E. The prefactor is assumed, and entropies and correlation are left out, so it may be off by a few powers of ten.", "at_100_C": {"easiest direction": {"r²SCAN": -1.0, "PBEsol": -1.2, "RPBE": 1.5, "spread": 2.7}, "perfect crystal": {"r²SCAN": -12.5, "PBEsol": -13.9, "RPBE": -9.1, "spread": 4.8}}, "at_400_C": {"easiest direction": {"r²SCAN": 5.4, "PBEsol": 5.4, "RPBE": 6.9, "spread": 1.5}, "perfect crystal": {"r²SCAN": -0.9, "PBEsol": -1.7, "RPBE": 0.9, "spread": 2.6}}}}, "structures": {"of": "Al in place of Cu, with one Cu vacancy, at the boundary, relaxed in r²SCAN", "cell_A": [[5.0567, 7.5851, 0.0], [-5.0567, 7.5851, 0.0], [0.0, 0.0, 24.3459]], "boundary_at_z_A": 12.17, "symbols": "Cu Cu Cu Cu Cu Cu Cu Cu Cu Cu Cu Cu Cu Cu Cu Cu Cu Cu Cu Cu Cu Cu Cu Cu Cu Cu Cu Cu Cu Cu Cu Cu Cu Cu Cu Cu Cu Cu Cu Cu Cu Cu Cu Cu Cu Cu Cu Cu Cu Cu Cu Cu Cu Cu Cu Cu Cu Cu Cu Cu Cu Cu Cu Cu Cu Cu Cu Cu Cu Cu Cu Cu Cu Cu Cu Cu Cu Cu Cu Cu Cu Cu Cu Cu Cu Cu Cu Cu Cu Cu Cu Cu Cu Cu Cu Cu Cu Cu Cu Cu Cu Cu Cu Cu Cu Cu Cu Cu Cu Cu Cu Cu Cu Cu Cu Cu Cu Cu Cu Cu Cu Cu Cu Cu Cu Cu Cu Cu Cu Cu Cu Cu Cu Cu Cu Cu Cu Cu Cu Cu Cu Cu Cu Cu Cu Cu Cu Cu Cu Cu Cu Cu Cu Cu Cu Cu Cu Cu Al", "lowest_form_A": [[-2.53, 8.45, 0.55], [-1.26, 10.5, 1.05], [-2.53, 12.67, 1.56], [-1.26, 8.88, 22.79], [-2.53, 14.29, 23.3], [-1.26, 12.24, 23.8], [0.0, 0.87, 0.55], [1.26, 2.92, 1.05], [0.0, 5.09, 1.56], [1.26, 1.3, 22.79], [0.0, 6.71, 23.3], [1.26, 4.66, 23.8], [0.0, 8.45, 0.55], [1.26, 10.5, 1.05], [0.0, 12.67, 1.56], [1.26, 8.88, 22.79], [0.0, 14.29, 23.3], [1.26, 12.24, 23.8], [2.53, 8.45, 0.55], [3.79, 10.5, 1.05], [2.53, 12.67, 1.56], [3.79, 8.88, 22.79], [2.53, 14.29, 23.3], [3.79, 12.24, 23.8], [-1.26, 14.72, 2.22], [-2.53, 9.25, 2.87], [-1.26, 11.38, 3.39], [-2.53, 13.47, 3.99], [-1.26, 7.98, 4.64], [-2.52, 10.1, 5.21], [-1.26, 12.21, 5.78], [-2.52, 14.29, 6.41], [-1.26, 8.81, 7.01], [-2.52, 10.94, 7.57], [-1.25, 13.02, 8.2], [-2.52, 15.12, 8.79], [-1.27, 9.66, 9.33], [-2.51, 11.78, 9.99], [-1.25, 13.84, 10.63], [-1.28, 10.38, 11.64], [-2.52, 14.32, 12.72], [-1.24, 12.27, 13.14], [-2.52, 10.13, 13.77], [-1.27, 8.06, 14.35], [-2.52, 13.5, 15.0], [-1.26, 11.4, 15.55], [-2.52, 9.29, 16.16], [-1.26, 14.78, 16.77], [-2.52, 12.66, 17.35], [-1.26, 10.55, 17.94], [-2.53, 8.45, 18.56], [-1.26, 13.94, 19.14], [-2.53, 11.8, 19.72], [-1.26, 9.7, 20.35], [-2.53, 7.61, 20.95], [-1.26, 13.06, 21.48], [-2.53, 10.94, 22.12], [1.26, 7.14, 2.22], [0.0, 1.67, 2.87], [1.27, 3.8, 3.39], [0.0, 5.89, 4.0], [1.27, 0.39, 4.64], [0.01, 2.52, 5.21], [1.27, 4.62, 5.78], [0.01, 6.7, 6.41], [1.28, 1.22, 7.01], [0.01, 3.36, 7.57], [1.27, 5.44, 8.2], [0.01, 7.53, 8.79], [1.29, 2.08, 9.32], [0.03, 4.19, 10.0], [1.28, 6.25, 10.63], [0.05, 0.83, 11.08], [1.32, 2.8, 11.64], [-0.02, 6.76, 12.72], [1.25, 4.68, 13.14], [0.0, 2.55, 13.75], [1.29, 0.47, 14.35], [0.0, 5.93, 15.0], [1.27, 3.81, 15.55], [0.0, 1.72, 16.15], [1.27, 7.2, 16.77], [0.01, 5.08, 17.35], [1.27, 2.96, 17.94], [0.0, 0.87, 18.55], [1.27, 6.35, 19.14], [0.0, 4.22, 19.72], [1.27, 2.12, 20.35], [0.0, 0.03, 20.95], [1.26, 5.48, 21.48], [0.0, 3.35, 22.12], [1.27, 14.72, 2.23], [0.0, 9.25, 2.87], [1.26, 11.39, 3.39], [0.0, 13.47, 4.0], [1.27, 7.98, 4.63], [0.0, 10.1, 5.21], [1.27, 12.21, 5.79], [0.01, 14.29, 6.41], [1.27, 8.82, 6.98], [0.01, 10.95, 7.57], [1.27, 13.03, 8.23], [0.01, 15.11, 8.78], [1.27, 9.67, 9.31], [-0.0, 11.77, 10.0], [1.3, 13.81, 10.69], [-0.0, 8.41, 11.08], [1.27, 10.46, 11.64], [0.02, 14.35, 12.72], [1.3, 12.33, 13.12], [0.02, 10.13, 13.74], [1.27, 8.06, 14.38], [0.01, 13.52, 15.0], [1.27, 11.42, 15.52], [0.01, 9.3, 16.15], [1.27, 14.78, 16.75], [0.0, 12.66, 17.35], [1.27, 10.56, 17.92], [0.0, 8.46, 18.55], [1.27, 13.93, 19.13], [0.0, 11.8, 19.72], [1.26, 9.71, 20.34], [0.0, 7.61, 20.95], [1.27, 13.06, 21.48], [0.0, 10.94, 22.12], [3.79, 14.72, 2.23], [2.53, 9.25, 2.86], [3.8, 11.39, 3.39], [2.53, 13.48, 4.01], [3.8, 7.98, 4.63], [2.53, 10.11, 5.2], [3.8, 12.21, 5.79], [2.54, 14.29, 6.45], [3.8, 8.82, 6.98], [2.54, 10.94, 7.57], [3.8, 13.03, 8.23], [2.54, 15.12, 8.9], [3.81, 9.67, 9.31], [2.54, 11.78, 9.99], [3.8, 13.81, 10.68], [2.55, 8.44, 11.1], [3.83, 10.46, 11.64], [3.77, 12.32, 13.12], [2.54, 10.14, 13.73], [3.8, 8.06, 14.38], [2.53, 13.55, 14.92], [3.79, 11.42, 15.52], [2.53, 9.31, 16.15], [3.8, 14.78, 16.75], [2.53, 12.67, 17.32], [3.8, 10.56, 17.92], [2.53, 8.46, 18.55], [3.79, 13.93, 19.13], [2.53, 11.81, 19.7], [3.79, 9.71, 20.34], [2.53, 7.62, 20.95], [3.79, 13.06, 21.48], [2.53, 10.94, 22.12], [-2.51, 8.04, 12.02]], "top_of_the_easiest_route_A": [[-2.53, 8.45, 0.55], [-1.26, 10.5, 1.05], [-2.53, 12.67, 1.56], [-1.26, 8.88, 22.79], [-2.53, 14.29, 23.3], [-1.26, 12.24, 23.8], [0.0, 0.87, 0.55], [1.26, 2.92, 1.05], [0.0, 5.09, 1.56], [1.26, 1.3, 22.79], [0.0, 6.71, 23.3], [1.26, 4.66, 23.8], [0.0, 8.45, 0.55], [1.26, 10.5, 1.05], [0.0, 12.67, 1.56], [1.26, 8.88, 22.79], [0.0, 14.29, 23.3], [1.26, 12.24, 23.8], [2.53, 8.45, 0.55], [3.79, 10.5, 1.05], [2.53, 12.67, 1.56], [3.79, 8.88, 22.79], [2.53, 14.29, 23.3], [3.79, 12.24, 23.8], [-1.27, 14.74, 2.23], [-2.54, 9.28, 2.87], [-1.27, 11.42, 3.39], [-2.54, 13.51, 4.0], [-1.28, 8.04, 4.62], [-2.55, 10.16, 5.21], [-1.28, 12.27, 5.8], [-2.55, 14.37, 6.4], [-1.29, 8.91, 6.99], [-2.56, 11.03, 7.6], [-1.28, 13.14, 8.19], [-2.55, 15.23, 8.8], [-1.3, 9.78, 9.35], [-2.57, 11.96, 9.98], [-1.29, 14.01, 10.6], [-2.62, 8.59, 11.3], [-2.75, 13.31, 12.53], [-1.0, 12.08, 13.47], [-2.48, 10.0, 13.73], [-1.19, 7.92, 14.37], [-2.43, 13.38, 15.0], [-1.21, 11.24, 15.66], [-2.47, 9.18, 16.14], [-1.2, 14.7, 16.77], [-2.48, 12.57, 17.35], [-1.21, 10.45, 17.97], [-2.48, 8.39, 18.57], [-1.23, 13.88, 19.15], [-2.5, 11.75, 19.72], [-1.24, 9.66, 20.36], [-2.51, 7.58, 20.96], [-1.25, 13.04, 21.48], [-2.52, 10.92, 22.12], [1.26, 7.15, 2.22], [-0.01, 1.69, 2.87], [1.25, 3.83, 3.39], [-0.01, 5.93, 4.0], [1.25, 0.45, 4.64], [-0.02, 2.58, 5.22], [1.24, 4.68, 5.79], [-0.02, 6.79, 6.39], [1.24, 1.33, 7.04], [-0.03, 3.43, 7.61], [1.22, 5.54, 8.16], [-0.04, 7.66, 8.75], [1.22, 2.23, 9.47], [-0.07, 4.32, 9.99], [1.21, 6.44, 10.5], [-0.03, 0.95, 11.31], [0.06, 6.64, 12.65], [1.2, 3.34, 11.84], [0.03, 2.36, 13.71], [1.32, 0.34, 14.33], [0.12, 5.83, 14.99], [1.32, 3.7, 15.48], [0.05, 1.59, 16.11], [1.34, 7.1, 16.75], [0.06, 4.99, 17.34], [1.31, 2.88, 17.91], [0.04, 0.8, 18.55], [1.3, 6.28, 19.14], [0.03, 4.16, 19.7], [1.29, 2.08, 20.34], [0.02, -0.0, 20.96], [1.28, 5.45, 21.48], [0.01, 3.34, 22.12], [1.26, 14.74, 2.23], [-0.0, 9.28, 2.86], [1.26, 11.42, 3.4], [-0.01, 13.52, 4.01], [1.25, 8.03, 4.62], [-0.02, 10.17, 5.2], [1.25, 12.28, 5.8], [-0.02, 14.38, 6.42], [1.24, 8.9, 6.98], [-0.02, 11.03, 7.58], [1.25, 13.15, 8.19], [-0.02, 15.25, 8.85], [1.25, 9.73, 9.34], [0.0, 11.91, 9.97], [1.25, 13.99, 10.6], [-0.07, 8.5, 11.17], [1.27, 10.46, 11.61], [-0.0, 14.13, 12.68], [1.45, 12.17, 13.23], [0.1, 9.92, 13.71], [1.38, 7.87, 14.29], [0.12, 13.45, 15.07], [1.32, 11.29, 15.56], [0.08, 9.17, 16.14], [1.34, 14.71, 16.79], [0.05, 12.58, 17.39], [1.31, 10.46, 17.93], [0.05, 8.38, 18.56], [1.3, 13.88, 19.16], [0.03, 11.75, 19.73], [1.29, 9.66, 20.35], [0.02, 7.57, 20.96], [1.28, 13.04, 21.48], [0.01, 10.92, 22.13], [3.79, 14.74, 2.22], [2.52, 9.28, 2.86], [3.78, 11.42, 3.4], [2.52, 13.52, 4.01], [3.78, 8.03, 4.63], [2.51, 10.16, 5.21], [3.77, 12.27, 5.8], [2.51, 14.39, 6.42], [3.77, 8.9, 7.01], [2.5, 11.02, 7.59], [3.76, 13.14, 8.18], [2.49, 15.27, 8.83], [3.75, 9.72, 9.37], [2.5, 11.89, 9.98], [3.76, 13.99, 10.56], [2.46, 8.21, 11.89], [3.72, 10.5, 11.63], [2.6, 14.21, 12.68], [4.0, 12.17, 13.23], [2.6, 10.01, 13.75], [3.82, 7.88, 14.28], [2.64, 13.42, 15.02], [3.86, 11.29, 15.55], [2.59, 9.18, 16.12], [3.86, 14.69, 16.78], [2.58, 12.57, 17.36], [3.84, 10.46, 17.92], [2.57, 8.38, 18.55], [3.83, 13.87, 19.14], [2.56, 11.75, 19.72], [3.82, 9.66, 20.34], [2.55, 7.58, 20.95], [3.81, 13.03, 21.48], [2.54, 10.92, 22.12], [-1.31, 10.64, 11.64]]}, "notes_on_the_results": {"doubts": ["For Al as an interstitial, or on a site beside an interstitial Cu atom, at the boundary: at its highest point along [1-10] the two sides have sheared by 0.4 Å, which one defect couldn't do to a wide boundary, so that barrier may depend on the cell's width."]}, "run_times": ["search for forms and paths on the learned potential PET-MAD, 25 runs (107 to 161 atoms): 2 to 5,005 s each on 8 vCPUs (AMD EPYC, Intel Xeon).", "search for forms and paths on the learned potential PET-MAD, 2 runs (159 to 161 atoms): 697 to 5,626 s each on 16 vCPUs (Intel Xeon).", "r²SCAN relaxations of forms, paths and saddles in the DFT code, 74 runs (159 to 161 atoms): 32 to 2,498 s each on 16 vCPUs (AMD EPYC, Intel Xeon).", "r²SCAN single point, with a search for lower electronic states, in the DFT code, 17 runs (107 to 161 atoms): 43 to 65 s each on one H100.", "PBEsol stresses of the perfect crystal, for its lattice, in the DFT code (1 atoms): 4 s on 16 vCPUs (AMD EPYC).", "PBEsol single point, with a search for lower electronic states, in the DFT code, 9 runs (159 to 161 atoms): 25 to 39 s each on one H100.", "RPBE stresses of the perfect crystal, for its lattice, in the DFT code (1 atoms): 5 s on 16 vCPUs (AMD EPYC).", "RPBE single point, with a search for lower electronic states, in the DFT code, 9 runs (159 to 161 atoms): 26 to 34 s each on one H100.", "r²SCAN single point, with a search for lower electronic states, in the DFT code, 13 runs (108 to 161 atoms): 371 to 2,042 s each on 16 vCPUs (AMD EPYC, Intel Xeon).", "PBEsol single point, with a search for lower electronic states, in the DFT code (160 atoms): 460 s on 16 vCPUs (AMD EPYC).", "RPBE single point, with a search for lower electronic states, in the DFT code (160 atoms): 468 s on 16 vCPUs (AMD EPYC).", "r²SCAN relaxations of forms, paths and saddles in the DFT code, 8 runs (107 to 108 atoms): 97 to 443 s each on 8 vCPUs (AMD EPYC).", "r²SCAN single point, with a search for lower electronic states, in the DFT code, 4 runs (107 to 108 atoms): 30 to 36 s each on one H200.", "PBEsol single point, with a search for lower electronic states, in the DFT code, 5 runs (107 to 108 atoms): 311 to 351 s each on 8 vCPUs (AMD EPYC).", "RPBE single point, with a search for lower electronic states, in the DFT code, 5 runs (107 to 108 atoms): 339 to 349 s each on 8 vCPUs (AMD EPYC)."]}